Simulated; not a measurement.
{"formula": "FrV2SbO8", "space_group": "P-3", "property": "band gap", "method": {"name": "HSE06, without phonons or spin–orbit coupling, but for the values that name the coupling", "program": "dft"}, "notes": ["HSE06's band edges were sought on its k-mesh, at points where the ground state's bands lie at or near their edges, and where its own levels pointed to a narrower gap. So a place that symmetry doesn't fix is usually taken from those bands, and is only rough.", "The change that spin–orbit coupling makes to the gap is from HSE06 made self-consistent with it.", "Coordinates of k are in the reciprocal axes of the conventional cell.", "The remaining notes are on the crystal's structure and ground state.", "Nearly all the compounds of Fr from which the hull is built are copies of like elements' compounds, so a missing competing phase is likelier than usual."], "structure": {"cell": {"a": 5.362, "c": 8.655}, "sites": [["Fr", "1a", 0, 0, 0], ["V", "2d", "1/3", "2/3", 0.306], ["Sb", "1b", 0, 0, 0.5], ["O", "2d", "1/3", "2/3", 0.1195], ["O", "6g", 0.069, 0.3242, 0.3658]], "relaxed_in": "r²SCAN", "starting_structure": "a guess, made by putting other elements into another crystal's structure, with its cell estimated from like compounds, by learned potentials and a fit to DFT's volumes"}, "values": {"band_gap_eV": 4.45, "gap_type": "indirect", "valence_top_at": "A", "conduction_bottom_at": "near k = (0.67, −0.33, 0.35)", "least_direct_gap_eV": 4.58, "least_direct_gap_at": "near k = (0.61, −0.37, 0.23)", "band_gap_with_spin_orbit_eV": 4.42, "least_direct_gap_with_spin_orbit_eV": 4.57}, "ground_state": {"method": "r²SCAN", "program": "dft", "energy_above_hull_meV_per_atom": 0, "band_gap_eV": 3.29, "band_gap_with_spin_orbit_eV": 3.27, "magnetic_order": "none"}, "notes_on_the_results": {"on_the_method": {"known_error": "In our tests on 35 oxides of early transition metals to which it gave over 4 eV, HSE06's gap was always wider than the measured one, mostly an edge of absorption, by 1.0 eV on average."}}, "run_times": {"this_property": ["HSE06 single point with band energies, 2 runs (12 atoms, bands at 2 k-points): 13 s (18 k-points) and 19 s (24 k-points) on 16 vCPUs (Intel Xeon).", "HSE06+SOC single point with band energies (12 atoms, 18 k-points, bands at 2 k-points): 3.6 min on 32 vCPUs (Intel Xeon).", "Together these used 2.1 vCPU-hours."]}}